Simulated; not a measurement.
{"formula": "CmSiS3", "space_group": "P2_1/c", "property": "orbital make-up of the electronic states", "method": {"name": "r²SCAN, with Löwdin's projections of the states", "program": "our DFT code", "known_error": "In our tests on 61 crystals, our DFT code and VASP agreed within 0.05 eV on a centre and 1 point on a share nine times in ten, but another choice of orbitals often changes a share by 10 to 60% of itself, and typically moves a centre by 0.1 eV, or by 0.3 for an early metal's d and 0.7 for a metal's p."}, "notes": ["Our DFT code projects the states on free atoms' orbitals, made orthogonal by Löwdin's method, and our own script averages over energy, so counts and shares are approximate.", "A shell's centre is the mean energy of the middle 80% of its filled states, over all its element's atoms, and its marks are the means around their 10% and 90% points. Its count includes its share of the bonds, so a formally empty shell has one too.", "Energies are from the valence-band top, and states are counted down to −12 eV, or −17 for Cm 6d, Si 3p and S 3p. A shell may have gaps between its marks, so its centre is a mean and needn't be a level. Weight in a distant band can pull a mark far out, and the centre too.", "In reality the 5f states of Cm are much changed by spin–orbit coupling and by correlation, which are left out, so their figures are only a rough guide.", "The shares of the highest filled and the lowest empty state are means over any states that are degenerate with them. Those within 0.3 eV can differ, since a flatter band nearby can outweigh that state.", "The rest of the states lies in shells that aren't named, such as most elements' outer s, or in no orbital, as between the atoms. Most metals' empty p shells aren't projected on, so their neighbours' counts and shares take in part of that weight.", "The d shell of Cm is wide enough to take in part of the neighbours' states, so its weight in the filled states can be too high.", "The remaining notes are on the crystal's structure and ground state.", "Nearly all the compounds of Cm from which the hull is built are copies of like elements' compounds, so a missing competing phase is likelier than usual.", "The gap in r²SCAN is typically 20 to 30% too narrow, by our tests.", "With spin–orbit coupling a gap in r²SCAN is usually too narrow, so it needn't be nearer the real one than the gap without.", "r²SCAN can choose the wrong magnetic order, or give one to a crystal that really has none."], "caution": "The crystal's structure or ground state is in some doubt; see the notes after the results.", "values": {"filled_shells": {"Cm 6d": {"electrons_per_atom": 1.7, "centre_eV": null, "lower_mark_eV": null, "upper_mark_eV": -1.3}, "Cm 5f": {"electrons_per_atom": 7.1, "centre_eV": -3.1, "lower_mark_eV": -3.4, "upper_mark_eV": -2.5}, "Si 3p": {"electrons_per_atom": 2.3, "centre_eV": null, "lower_mark_eV": null, "upper_mark_eV": -1.5}, "S 3p": {"electrons_per_atom": 4.6, "centre_eV": -2.66, "lower_mark_eV": -5.2, "upper_mark_eV": -1.0}}, "shares_within_0.3_eV_of_the_valence_band_top_percent": {"S 3p": 69, "Si 3p": 17, "Cm 6d": 3, "Cm 5f": 2, "the rest": 9}, "shares_within_0.3_eV_of_the_conduction_band_bottom_percent": {"Cm 5f": 95, "Cm 6d": 1, "S 3p": 1, "Si 3p": 1, "the rest": 2}, "shares_of_the_highest_filled_state_percent": {"S 3p": 73, "Si 3p": 19, "Cm 5f": 1, "the rest": 7}, "shares_of_the_lowest_empty_state_percent": {"Cm 5f": 89, "Si 3p": 3, "Cm 6d": 3, "S 3p": 1, "the rest": 4}, "other_spins_edge_below_the_valence_band_top_eV": 0.1, "other_spins_edge_above_the_conduction_band_bottom_eV": 0.41, "top_and_bottom_have_opposite_spins": true}, "structure": {"cell": {"a": 6.568, "b": 7.37, "c": 10.994, "beta": 123.88}, "sites": [["Cm", "4e", 0.2124, 0.1262, 0.253], ["Si", "4e", 0.147, 0.6045, 0.0677], ["S", "4e", 0.0665, 0.1802, 0.9282], ["S", "4e", 0.2871, 0.6868, 0.9434], ["S", "4e", 0.4124, 0.0175, 0.7689]], "relaxed_in": "r²SCAN", "starting_structure": "a guess, made by putting other elements into another crystal's structure, with its cell estimated from like compounds, by learned potentials and a fit to DFT's volumes"}, "ground_state": {"method": "r²SCAN", "program": "our DFT code", "energy_above_hull_meV_per_atom": 20, "magnetic_order": "ferromagnetic", "kind_of_order_is_decided_in_this_method": false}, "notes_on_the_results": {"notes": ["Part of Cm 6d lies far down, among the s bands, which pull its lower mark down to −12.9 eV, and can pull its centre too, which comes out at −4.24 eV, so neither is given as a value.", "Part of Si 3p lies far down, among the s bands, which pull its lower mark down to −12.8 eV, and can pull its centre too, which comes out at −6.02 eV, so neither is given as a value.", "The remaining notes are on the crystal's structure and ground state.", "The magnetic order is undecided, since the lowest states are too close to rank with confidence.", "The gap depends on the order: in r²SCAN and on the same k-points, another state, with opposed spins and no net moment, has a gap that is 0.12 eV wider."]}, "run_times": {"this_property": ["Our DFT code, r²SCAN single point with density of states (20 atoms, 48 k-points, 432-point k-mesh for the density of states, spin-polarised): 3.0 min on 16 vCPUs (Intel Xeon)."]}}